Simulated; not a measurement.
{"formula": "Ti8PtAg3", "space_group": "P4/mmm", "property": "Bader charges", "method": {"name": "r²SCAN, with Bader's analysis of the density", "program": "our DFT code", "known_error": "In our tests on over 100 crystals, our DFT code's and VASP's mean charges of an element differed by 0.01 e in the median, and by about 0.3 e at most, in perchlorates, where our DFT code's match a calculation with all the electrons."}, "notes": ["A Bader charge is not an oxidation state: in a salt it's usually smaller, and in an alloy it also counts how the atoms share the space.", "Our own script averages the atoms' charges, and gives any maximum of the density on a bond between two like atoms of a non-metal or metalloid to those atoms.", "Electrons between the atoms, as in an electride, count as an atom's unless the density has a maximum there.", "The values leave out spin–orbit coupling."], "caution": "Some of these results are doubtful; see the notes after them.", "values": {"mean_charges_e": {"Ti": null, "Pt": -1.65, "Ag": -1.04}, "mean_basin_volumes_Å3": {"Ti": 13.5, "Pt": 22.3, "Ag": 22.2}, "electrons_outside_the_atoms_per_formula_unit": null}, "structure": {"cell": {"a": 2.994, "c": 22.576}, "sites": [["Ti", "2g", 0, 0, 0.1566], ["Ti", "2g", 0, 0, 0.3316], ["Ti", "2h", 0.5, 0.5, 0.0761], ["Ti", "2h", 0.5, 0.5, 0.4125], ["Pt", "1a", 0, 0, 0], ["Ag", "1b", 0, 0, 0.5], ["Ag", "2h", 0.5, 0.5, 0.2434]], "relaxed_in": "r²SCAN", "starting_structure": "a guess, made by putting other elements into a structure that a learned potential had relaxed, and scaling its cell"}, "ground_state": {"method": "r²SCAN", "program": "our DFT code", "energy_above_hull_meV_per_atom": 56, "magnetic_order": "none"}, "notes_on_the_results": {"notes": ["The density has maxima away from the nuclei, whose 1.15 electrons per formula unit belong to no atom.", "Some are so faint that a small change of the density could remove them. Ti has +0.74 e with them and about +0.60 without, so its charge is not settled.", "The basins leave out 3% of the cell, where the density is under 0.001 electrons per bohr³ or belongs to no atom."]}, "run_times": {"this_property": ["Our DFT code, r²SCAN single point with Bader charges (12 atoms, 576 k-points): 93 s on 4 vCPUs (Intel Xeon)."]}}